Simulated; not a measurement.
{"formula": "Cs4P2S9", "space_group": "C2/c", "property": "Bader charges", "method": {"name": "r²SCAN+rVV10, with Bader's analysis of the density", "program": "our DFT code", "known_error": "In our tests on over 100 crystals, our DFT code's and VASP's mean charges of an element differed by 0.01 e in the median, and by about 0.3 e at most, in perchlorates, where our DFT code's match a calculation with all the electrons."}, "notes": ["Sites are numbered by element in the order of the structure's list, and are given only where an element's atoms differ by 0.05 e or more.", "A Bader charge is not an oxidation state: in a salt it's usually smaller, and in an alloy it also counts how the atoms share the space.", "Our own script averages the atoms' charges, and gives any maximum of the density on a bond between two like atoms of a non-metal or metalloid to those atoms.", "The remaining notes are on the crystal's structure and ground state.", "The gap in r²SCAN+rVV10 is typically 20 to 30% too narrow, by our tests."], "values": {"mean_charges_e": {"Cs": 0.82, "P": 1.67, "S": -0.74}, "charges_of_unlike_sites_e": {"S1": -0.03, "S2": -0.37, "S3": -0.96, "S4": -0.97, "S5": -1.0}, "mean_basin_volumes_Å3": {"Cs": 38.0, "P": 10.2, "S": 31.8}}, "structure": {"cell": {"a": 9.709, "b": 10.166, "c": 18.688, "beta": 95.07}, "sites": [["Cs", "8f", 0.0326, 0.246, 0.4759], ["Cs", "8f", 0.1626, 0.406, 0.8312], ["P", "8f", 0.2427, 0.4935, 0.626], ["S", "4e", 0, 0.0891, 0.25], ["S", "8f", 0.0336, 0.0223, 0.8421], ["S", "8f", 0.1357, 0.3802, 0.1814], ["S", "8f", 0.1988, 0.3056, 0.6466], ["S", "8f", 0.2483, 0.0385, 0.9792]], "relaxed_in": "r²SCAN+rVV10", "starting_structure": "a guess, made by putting other elements into another crystal's structure, and relaxing or resizing it with learned potentials"}, "ground_state": {"method": "r²SCAN+rVV10", "program": "our DFT code", "energy_above_hull_meV_per_atom": 0, "magnetic_order": "none"}, "run_times": {"this_property": ["Our DFT code, r²SCAN+rVV10 single point with Bader charges (30 atoms, 50 k-points): 38 s on 16 vCPUs (Intel Xeon)."]}}